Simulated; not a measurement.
{"property": "cleavage with guests", "host": "C", "host_structure": "diamond-cubic", "plane": "(1 1 1)", "guest": "Li between sites", "coverage": "4.56 per nm², which is 1 in 4 of the plane's own cells", "series": ["The cleavage of diamond-cubic C on (1 1 1), with guests between sites, 1 in 4 cells", "The cleavage of diamond-cubic C on (1 1 1), with Li between sites"], "definition": "The guests lie in an ordered sheet at the cut. The work of separation is the energy to part the crystal at a cut, per unit area, and so is the sum of the two new faces' energies. The rigid one moves the two sides apart with no atom relaxed, and the traction is its slope with the opening. The relaxed work's change for each guest is the guest's energy on the new face less that in the crystal, which is the segregation energy in Rice and Wang's theory of embrittlement. A negative one weakens the crystal. The number of guests is fixed, as in a fast fracture, and every cell is neutral. The relaxed work takes them from their lowest form in the crystal to their lowest on a face, and the rigid one parts the crystal as it has relaxed around them. The rigid values are those of one cut. The cut one layer further along, or one that leaves the guests on the other half, can be weaker. Other defects of the same atoms in the crystal, such as a guest on a host atom's site, with that atom pushed out, weren't searched, and may be lower. The z axis is the plane's normal, so a slab's upper face is (1 1 1).", "method": "r²SCAN in VASP 6.6.1 (a patched build), on 40 sites that are 10.3 Å thick, in a cell of 5.03 × 5.03 Å at 60°, with about 12.5 Å of vacuum once they're apart. The learned potential PET-MAD ranked the plane's cuts, of which r²SCAN's lowest was taken, and searched the clean faces for a reconstruction in this cell. It then relaxed the guest from a grid over the faces and from just under them, and from the crystal's empty spheres and bonds near the cut, in 215 relaxations. r²SCAN relaxed the lowest forms, and every value and structure here is DFT's. In the crystal the plane's lattice and the cell's lean were held, and its height relaxed on the coarser mesh, so the traction at no opening isn't quite zero. Moments were tried with the guest in the crystal and on a face. Proposed forms in which a layer peels off, or a whole dense plane of a clean face slides onto other sites, were left out, since in a metastable crystal they begin another phase. The slab's middle, with 8 of its atoms, was held as in the crystal. The rest was relaxed on 16 k-points, and the energy is on 48 k-points, with Gaussian smearing of 0.1 eV and, where its faces differ, a dipole correction. A relaxation had that only if the slab has a gap and its two vacuum levels differ by over 1 eV. The closed cell has the same points in the plane, and its cut was opened by lengthening its third vector, with fewer points along that as it opens. All values are from plane waves to 600 eV and the PAW datasets C_GW_new and Li_sv_GW. Stresses were corrected for the basis's Pulay stress. Moments, parallel on each face, were tried on the atoms that lose bonds, in the rigid cut and in any low slab with a gap under 0.6 eV. A magnetic state is given if it's over 4 meV lower, so where moments are just setting in, a traction can be too high by a few per cent of the peak. PBEsol and r²SCAN+rVV10 repeated the key energies, and the traction at r²SCAN's peak, as single points on its structures, strained to their own lattices, but for r²SCAN+rVV10, which is on r²SCAN's. HSE06 repeated the relaxed work on the unstrained structures and 9 k-points, with r²SCAN's change to the finer mesh added. The other functionals had the starting moments of r²SCAN's magnetic states, and tried no others. Bader's charges are from critic2. Neighbours are listed out to 1.88 Å, or to 1.22 times the nearest one's distance if that is more, and gaps are those on the k-mesh. There is no spin–orbit coupling, zero-point motion or temperature.", "known_errors": "Values of this sort haven't been checked against measurements. In a few tests, a finer k-mesh, a thicker slab or single points in a second code, our DFT code, moved a guest's change in the relaxed work by about 0.01 eV, or under 1% of its cell's work. A harder search of 9 random cases moved none by over 0.01 eV. Those forms are included, but a face, or a guest on a site, may have a lower one too. The changes in the rigid work and the traction depend far more on the guest's form, and on how it lies to the cut: with N in AlN, two equally low forms give the first as 0.0 and −1.0 eV. ", "doubts": ["Some of these results are doubtful; see the notes after them."], "change_in_the_relaxed_work_eV_per_guest": {"r2SCAN": -7.98, "PBEsol": -7.82, "r2SCAN+rVV10": -8.03, "HSE06": -8.15}, "agreement_on_that_change": "The methods agree on the sign. They span 0.33 eV, or 4% of their mean size.", "change_in_the_relaxed_work_percent": {"r2SCAN": -75.6, "PBEsol": -74.5, "r2SCAN+rVV10": -69.4, "HSE06": -72.5}, "change_in_the_rigid_work_eV_per_guest": {"r2SCAN": -6.9, "PBEsol": -7.36, "r2SCAN+rVV10": -6.93}, "change_in_the_peak_traction_percent": {"r2SCAN": -45.5, "PBEsol": -45.9, "r2SCAN+rVV10": -44.6}, "agreement_on_the_traction's_change": "The methods agree on the sign. They span 1.3 percentage points, or 3% of their mean size.", "relaxed_work_of_separation_J_per_m2": {"with_guests": {"r2SCAN": 1.885, "PBEsol": 1.965, "r2SCAN+rVV10": 2.59, "HSE06": 2.26}, "clean": {"r2SCAN": 7.72, "PBEsol": 7.69, "r2SCAN+rVV10": 8.46, "HSE06": 8.22}}, "peak_traction_GPa": {"with_guests": {"r2SCAN": 58.3, "PBEsol": 57.5, "r2SCAN+rVV10": 59.9}, "clean": {"r2SCAN": 106.9, "PBEsol": 106.3, "r2SCAN+rVV10": 108.1}}, "cut": {"bonds_broken_in_the_cell": "4 C–C of 1.54 Å", "outermost_atoms": "4 C on both faces", "gap_between_its_atomic_planes_ang": 1.54}, "perfect_crystal_r2SCAN": {"space_group": "Fd-3m (227)", "conventional_cell_to_which_the_indices_refer": {"a_ang": 3.558}, "gap_eV": 4.36, "atoms": [{"element": "C", "neighbours_ang": "4 C at 1.541", "bader_charge_e": 0.0}]}, "guest_in_the_crystal_r2SCAN": {"distance_from_the_cut's_middle_ang": 0.18, "neighbours_ang": "1 C at 1.640, 1 C at 1.659, 2 C at 1.715, 1 C at 1.784, 4 C at 1.878", "bader_charge_e": 0.8, "moment_muB": 0.0, "expansion_along_the_normal_ang": 0.25, "gap_eV": 0.42, "starts_on_the_coarser_mesh": [{"start": "one of the search's", "energy_eV": 0.52, "distance_from_the_cut's_middle_ang": 0.22, "neighbours_ang": "4 C at 1.635, 3 C at 1.825, 3 C at 1.861"}, {"start": "a shake of the best", "energy_eV": 0.16, "distance_from_the_cut's_middle_ang": 0.18, "neighbours_ang": "1 C at 1.640, 1 C at 1.656, 2 C at 1.706, 1 C at 1.790, 4 C at 1.874, 1 C at 1.995"}, {"start": "a trial of moments on every atom", "ended": "as the one given"}], "structure": {"cell_ang": [[5.032, 0.0, 0.0], [2.516, 4.358, 0.0], [-2.516, 1.453, 10.523]], "atoms_ang": ["C 0.016 -0.014 0.800", "C 1.258 0.692 1.398", "C 1.254 0.722 2.942", "C 2.533 1.447 3.427", "C 2.533 1.451 4.975", "C 3.785 2.174 5.509", "C 3.783 2.180 7.053", "C 5.049 2.930 7.525", "C 5.049 2.915 9.030", "C 6.333 3.657 9.660", "C 1.241 2.192 0.822", "C 2.533 2.911 1.332", "C 2.533 2.896 2.905", "C 3.786 3.616 3.437", "C 3.787 3.623 4.984", "C 5.049 4.356 5.479", "C 5.049 4.365 7.008", "C 6.288 5.078 7.558", "C 6.307 5.097 9.121", "C 7.565 5.813 9.436", "C 2.533 -0.068 1.088", "C 3.807 0.692 1.398", "C 3.811 0.722 2.942", "C 5.049 1.437 3.487", "C 5.049 1.444 5.015", "C 6.312 2.174 5.509", "C 6.315 2.180 7.053", "C 7.565 2.904 7.588", "C 7.565 2.910 9.166", "C 8.797 3.657 9.660", "C 3.824 2.192 0.822", "C 5.049 2.877 1.393", "C 5.049 2.864 2.951", "C 6.311 3.616 3.437", "C 6.311 3.623 4.984", "C 7.565 4.348 5.516", "C 7.565 4.353 7.066", "C 8.842 5.078 7.558", "C 8.823 5.097 9.121", "C 10.081 5.816 9.704", "Li 0.016 2.734 10.679"]}}, "guest_on_a_face_r2SCAN": {"face": "upper", "height_over_the_host's_outermost_atom_ang": 1.21, "neighbours_ang": "2 C at 2.137, 2 C at 2.293, 2 C at 2.391", "bader_charge_e": 0.89, "moment_muB": 0.0, "slab_gap_eV": 0.0, "work_function_eV": {"upper_face": 1.08, "lower_face": 4.62}, "moment_muB_per_cell": 0.06, "starts_on_the_coarser_mesh": [{"start": "one of the search's", "energy_eV": 0.02, "face": "upper", "height_over_the_host's_outermost_atom_ang": 2.02, "neighbours_ang": "1 C at 2.171, 2 C at 2.379", "moment_muB": 0.01}, {"start": "one of the search's", "ended": "as the one given"}, {"start": "one of the search's", "energy_eV": 0.0}, {"start": "one of the search's", "energy_eV": 0.02, "face": "upper", "height_over_the_host's_outermost_atom_ang": 2.0, "neighbours_ang": "1 C at 2.183, 2 C at 2.368", "moment_muB": 0.01}, {"start": "a trial of moments", "energy_eV": 0.02, "face": "upper", "height_over_the_host's_outermost_atom_ang": 2.0, "neighbours_ang": "1 C at 2.183, 2 C at 2.368", "moment_muB": -0.01}, {"start": "a shake of the best", "energy_eV": 0.0}], "structure": {"cell_ang": [[5.032, 0.0, 0.0], [2.516, 4.358, 0.0], [0.0, 0.0, 21.2]], "atoms_ang": ["C 0.000 -0.687 6.051", "C 1.258 0.007 6.055", "C 1.258 0.798 8.307", "C 2.516 1.455 8.878", "C 2.516 1.453 10.359", "C 3.774 2.179 10.873", "C 3.774 2.183 12.516", "C 5.032 2.961 12.957", "C 5.032 3.512 14.473", "C 6.284 4.439 14.449", "C 1.258 1.380 6.767", "C 2.516 2.299 6.758", "C 2.516 2.847 8.278", "C 3.774 3.628 8.718", "C 3.774 3.632 10.359", "C 5.032 4.358 10.873", "C 5.032 4.356 12.354", "C 6.290 5.016 12.924", "C 6.290 5.804 15.242", "C 7.549 6.500 15.206", "C 2.516 -0.687 6.051", "C 3.774 0.007 6.055", "C 3.774 0.798 8.307", "C 5.032 1.455 8.878", "C 5.032 1.453 10.359", "C 6.290 2.179 10.873", "C 6.290 2.183 12.516", "C 7.549 2.962 12.953", "C 7.549 3.498 14.456", "C 8.813 4.439 14.449", "C 3.774 1.380 6.767", "C 5.032 2.299 6.759", "C 5.032 2.847 8.278", "C 6.291 3.628 8.718", "C 6.290 3.632 10.359", "C 7.549 4.358 10.873", "C 7.549 4.357 12.353", "C 8.808 5.016 12.924", "C 8.807 5.804 15.242", "C 10.065 6.520 15.260", "Li 2.516 4.591 16.473"]}}, "clean_slab_r2SCAN": {"slab_gap_eV": 0.34, "ionisation_energy_of_the_highest_filled_level_which_may_be_a_surface_state_eV": 4.94, "moment_muB_per_cell": 0.0, "largest_move_from_the_crystal's_sites_ang": 1.01, "gain_over_the_plane's_own_cell_by_reconstructing_J_per_m2": 2.14}, "rigid_opening_with_guests_r2SCAN": {"columns": ["opening_ang", "energy_J_per_m2", "traction_GPa", "gap_eV", "largest_moment_muB"], "rows": ["0 | 0.0 | -0.12 | 0.42 | 0.3", "0.25 | 0.731 | 48.7 | 0.64 | 0.32", "0.45 | 1.822 | 58.0 | 0.66 | 0.33", "0.52 | 2.228 | 58.3 | 0.5 | 0.33", "0.65 | 2.976 | 56.3 | 0.26 | 0.33", "0.9 | 4.258 | 41.4 | 0.0 | 0.42", "1.4 | 5.512 | 14.7 | 0.0 | 0.48", "2.2 | 6.126 | 3.67 | 0.0 | 0.52", "apart | 6.379 | – | 0.0 | 0.55"]}, "rigid_opening_clean_r2SCAN": {"columns": ["opening_ang", "energy_J_per_m2", "traction_GPa", "gap_eV", "largest_moment_muB"], "rows": ["0 | 0.0 | -0.04 | 4.4 | –", "0.25 | 1.453 | 93.6 | 4.03 | –", "0.45 | 3.501 | 106.9 | 3.38 | –", "0.65 | 5.602 | 101.8 | 2.5 | –", "0.9 | 7.968 | 87.2 | 1.63 | –", "1.4 | 10.404 | 22.8 | 1.99 | 0.47", "2.2 | 11.224 | 4.16 | 1.82 | 0.53", "apart | 11.421 | – | 1.89 | 0.54"]}, "notes_on_the_results": {"doubts": ["From either of two starts, a single point for PBEsol's value kept under half the moments of the state that it repeats, so it may be another magnetic state's.", "The clean slab's relaxation reaches its held middle, whose bonds changed by up to 6.5% and whose forces reach 1.4 eV/Å. So a thicker slab may give a lower work."]}, "run_times": ["r²SCAN relaxation of the crystal, in VASP (2 atoms): 60 s on 16 vCPUs (AMD EPYC).", "a search of cuts and their faces on the learned potential PET-MAD (10 atoms): 128 s on 16 vCPUs (AMD EPYC).", "r²SCAN relaxation of a slab, in VASP, 2 runs (10 atoms): 119 to 146 s each on 16 vCPUs (AMD EPYC).", "r²SCAN relaxation of a slab, from a shake, in VASP (10 atoms): 486 s on 16 vCPUs (AMD EPYC).", "a search of faces in a wider cell on the learned potential PET-MAD (40 atoms): 531 s on 16 vCPUs (Intel Xeon).", "r²SCAN relaxation of a slab, in VASP, 8 runs (40 to 41 atoms): 164 to 3,456 s each on 32 vCPUs (AMD EPYC, Intel Xeon).", "r²SCAN relaxation of a slab, from a shake, in VASP, 2 runs (40 to 41 atoms): 2,531 to 3,311 s each on 32 vCPUs (AMD EPYC, Intel Xeon).", "a search of a guest's sites on the learned potential PET-MAD (40 atoms): 299 s on 16 vCPUs (AMD EPYC).", "r²SCAN single point of the closed cell, in VASP, 5 runs (40 to 41 atoms): 41 to 458 s each on 32 vCPUs (AMD EPYC, Intel Xeon).", "r²SCAN single point of a slab, in VASP, 9 runs (40 to 41 atoms): 122 to 4,025 s each on 32 vCPUs (AMD EPYC, Intel Xeon).", "r²SCAN single point of a partly opened cut, in VASP, 16 runs (40 to 41 atoms): 62 to 1,411 s each on 32 vCPUs (AMD EPYC, Intel Xeon).", "PBEsol relaxation of the crystal, in VASP (2 atoms): 18 s on 16 vCPUs (AMD EPYC).", "PBEsol single point of the closed cell, in VASP, 3 runs (40 to 41 atoms): 32 to 326 s each on 32 vCPUs (AMD EPYC).", "PBEsol single point of a slab, in VASP, 6 runs (40 to 41 atoms): 164 to 731 s each on 32 vCPUs (AMD EPYC).", "PBEsol single point of a partly opened cut, in VASP, 2 runs (40 to 41 atoms): 48 to 277 s each on 32 vCPUs (AMD EPYC).", "r²SCAN+rVV10 single point of the closed cell, in VASP, 2 runs (40 to 41 atoms): 81 to 535 s each on 32 vCPUs (AMD EPYC).", "r²SCAN+rVV10 single point of a slab, in VASP, 6 runs (40 to 41 atoms): 359 to 2,701 s each on 32 vCPUs (AMD EPYC, Intel Xeon).", "r²SCAN+rVV10 single point of a partly opened cut, in VASP, 2 runs (40 to 41 atoms): 73 to 676 s each on 32 vCPUs (AMD EPYC).", "HSE06 single point of the closed cell, in VASP, 2 runs (40 to 41 atoms): 373 to 1,484 s each on 32 vCPUs (AMD EPYC, Intel Xeon).", "HSE06 single point of a slab, in VASP, 2 runs (40 to 41 atoms): 989 to 2,587 s each on 32 vCPUs (AMD EPYC).", "a search of a guest's sites under the faces on the learned potential PET-MAD, 2 runs (40 atoms): 59 to 67 s each on 16 vCPUs (AMD EPYC).", "r²SCAN trial of moments, in VASP, 8 runs (41 atoms): 158 to 709 s each on 32 vCPUs (AMD EPYC, Intel Xeon).", "a search of a guest's sites in the crystal on the learned potential PET-MAD (40 atoms): 152 s on 16 vCPUs (AMD EPYC).", "r²SCAN relaxation of the crystal with its guest, in VASP, 2 runs (41 atoms): 350 to 881 s each on 32 vCPUs (AMD EPYC).", "r²SCAN relaxation of the crystal with its guest, from a shake, in VASP (41 atoms): 1,352 s on 32 vCPUs (AMD EPYC)."]}